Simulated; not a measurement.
{"film": "amorphous In–Ga oxide (In:Ga = 1:1)", "defect": "one F in place of an O", "series": "F atoms in place of O in amorphous In–Ga oxide (In:Ga = 1:1), from site to site", "method": "Plane-wave PAW DFT in our DFT code, at the one k-point (¼, ¼, ¼) and at the film's own fixed lattice. r²SCAN found the structures, with the middle of a smooth cutoff at 330 eV in the searches and then at 540 eV. HSE06, DD-PBE0 and HISS are single points at those structures, at 510 eV. DD-PBE0 has 1/ε∞ = 0.275 of exact exchange, by the film's calculated ε∞, and HISS is a double range-separated hybrid. An even number of electrons was relaxed without spin, and then tested for a lower magnetic state in r²SCAN, but not in the hybrids. \"HSE06, relaxed\" is no single point, but has each structure converged again in HSE06. At each charge DFT relaxed starting structures about the site. Where a first round of those gave a form of the wanted sort, with an even number of electrons, a learned potential proposed more. The lowest form of that sort was taken, which needn't be the lowest in the cell. Where hops were searched, it then settled, step by step, into any lower minimum that it reaches with its charge kept, either over less than 0.2 eV or, if that minimum is no hop away, by a way no higher than its lowest hop. The film wasn't annealed about it. At +1 it's the ion F⁻ at the chosen O's site, or within 2.5 Å of it. At −1, r²SCAN searched for a form that traps two further electrons on metals, of which one lies within 4.2 Å of that site or of the ion. Where there is none, or the level (+1/−1) lies over the conduction edge, it's a shallow donor as far as this search shows, and any such trap is at most metastable. Its starts had the ion at or beside its site, so that form and level are for an ion that has had no time to diffuse away. Parting into a neutral vacancy and a distant ion is often lower, and is estimated apart, where both were calculated. That adds the vacancy's formation energy to that of the added ion that is its cell's lowest in r²SCAN, with no interaction or barrier. Charge 0 wasn't searched, since all three traps of one electron that we tested gave it to the band in a larger cell. A hop moves the defect by over 1.5 Å, or changes which anions are bonded to each other. It keeps its charge all the way, and in r²SCAN has a barrier back of at least 0.15 eV. Ways on which the charge leaves for a band weren't aimed at, and don't count. A move of under 2.5 Å counts only if the ion both loses a metal and gains one. Changing places with an O was hardly searched. A hop may only cross the void that it's in, and leaving that can take several times as much, so the lowest doesn't show how mobile it is. Its hops were aimed at places between the film's atoms. Most leave its own site vacant, though an O may move in. Those by way of a second vacancy, which may be far lower, weren't searched. A hop's barrier is r²SCAN's highest saddle over the start, with no zero-point energy or correction for images. Where it has several, those within 0.1 eV of that one were tested too, and some lower ones, as where its prefactor is large. Its rate adds the waiting time over any of them that lengthens the wait by a quarter or more in some method. An untested one may still be the slowest. A rate is along that one way, and counts no time in any minimum but the start. A hop's end may fall further. A single hop may be undone, so these aren't the activation energies of diffusion. Climbing-image nudged elastic bands (NEBs) ran towards the likeliest neighbouring minima. A saddle was sought at each hump, and any that converged was relaxed down both sides, until saddles, or NEBs with no hump, joined the two ends, or a few rounds had run. The lowest hops found are given, with each sort of end in turn. Rates are from harmonic transition-state theory with quantum modes and no thermal expansion, times Skodje and Truhlar's tunnelling factor for a parabolic barrier. A prefactor is one saddle's rate divided by exp(−barrier/kT), so it includes the zero-point energy, which the barrier leaves out. Every method's rate has r²SCAN's prefactor, in which any other mode within 15 cm⁻¹ of zero counts as 15. The modes are the whole cell's, at the lower cutoff. Structures and charges are r²SCAN's. A way that was still unjoined after a few rounds of NEBs was dropped, unless those put it under every joined hop, in which case more were run. In, Ga and Zn count as bonded to O, F or N within 2.65, 2.35 and 2.5 Å, and to Cl within 0.35 more. Two anions are bonded within 2.1 Å, or 2.3 with Cl. A metal's count of O leaves out an added O₂. Its bond to O is broken or made if it passes that length by 0.15 Å on both sides.", "film's_making": "The film is modelled by 8 cubic, periodic and stoichiometric cells of 180 atoms, with no surface and no hydrogen of their own. A learned potential cooled each from a melt, at 10 K/ps from 1,900 to 700 K, at no pressure. r²SCAN relaxed the cells to zero pressure, though a cube keeps a shear stress of about 1 GPa, and aged them: it put a vacancy (neutral, and +2) or a proton at each O, or a hydride beside each metal atom, relaxed, undid that and relaxed again, and kept any form that was over 0.04 eV lower with no O–O or metal–metal bond. A wider search can still find lower ones. A sputtered or ALD film isn't made so, and its structure may differ.", "known_errors": "At 14 sites of seven such defects in two compositions, r²SCAN's search was repeated with about twice the starts and paths. Two, of F and Cl in an O's place, found lower starts and hadn't ended. Of the others' 14 lowest barriers, eight stayed within 0.05 eV, and six fell, by 3 to 23%, so a lower hop is often missed. Converged again in cells four times as large, in r²SCAN at the lower cutoff, 13 barriers moved by 0.06 eV (root mean square; 4% of their mean), and one of them by about 20%. Another, which moves 26 atoms, didn't converge there. At the same structures, 94 r²SCAN barriers, none of them O₂'s, differed in VASP by 0.05 eV (root mean square; 4% of their mean), and the oxide ion's by 9%. Against the RPA at the same structures, 131 barriers of F, Cl, N₂ and the oxide ion differed by 8% in r²SCAN, 4% in HSE06, 5% in DD-PBE0 and 14% in HISS (root mean squares, over their mean of 1.3 eV). These defects' prefactors weren't tested, and nor was the harmonic approximation.", "lab_check": "We know of no measured barrier or rate that is surely this defect's, so these values are unchecked.", "cell": {"atoms": "In36 Ga36 O108", "side_Å": 13.31, "film's_density_g/cm³": 6.02}, "site": "cell 4, site 131 (In2Ga), an O that was chosen at random, apart from its cell's others", "charges": [{"charge": "+1", "start": {"it_is": "a fluoride ion", "its_anions": [{"atom": "F", "its_metals_(and_how_many_O_each_has)": "In at 2.12 Å (5 O), In at 2.15 Å (5 O)", "Bader_charge_e": -0.77}]}, "search": "36 relaxations at neighbouring places, 30 NEBs and 32 saddles, some of which may be the same", "hops": [{"hop": "F moves to another place", "its_move_Å": 4.52, "its_metals": {"kept": "none", "lost": "In2", "gained": "Ga2"}, "from_its_site_at_the_start_and_the_end_Å": [0.8, 4.6], "an_O_ends_within_1_Å_of_where_it_was": false, "saddles_on_the_way": 4, "film's_change": {"furthest_move": "F by 4.52 Å", "move_over_0.5_Å": "1 F, 4 O and 2 In", "bonds_broken": "2 In–O and 1 Ga–O", "bonds_made": "1 In–O"}, "saddle": {"its_unstable_mode_moves_most": "F", "its_anions": [{"atom": "F", "its_metals_(and_how_many_O_each_has)": "Ga at 1.99 Å (4 O), In at 2.17 Å (4 O)", "Bader_charge_e": -0.8}], "atoms_within_3.5_Å_of_the_moving_F_xyz": "F 0.00 0.00 0.00; Ga 1.94 -0.23 0.38; In -0.64 -2.05 0.32; O 1.92 1.50 -0.27; O -1.08 0.60 -2.16; O -0.54 -1.04 2.24; O 1.41 -2.09 0.69; In 0.66 1.67 -2.09; Ga -1.04 0.66 2.58; In -2.22 1.86 -0.87; O -2.34 1.30 1.42; O -0.92 -2.50 -1.67; O -0.50 3.03 -1.10; O 3.19 -0.99 -0.76; O 2.68 -0.31 2.17", "imaginary_wavenumber_cm⁻¹": 38}, "end": {"it_is": "a fluoride ion", "its_anions": [{"atom": "F", "its_metals_(and_how_many_O_each_has)": "Ga at 1.99 Å (4 O), Ga at 2.05 Å (4 O)", "Bader_charge_e": -0.81}]}, "end_over_the_start_eV": {"r²SCAN": 1.61, "HSE06": 1.67, "DD-PBE0": 1.69, "HISS": 1.81, "HSE06, relaxed": 1.67}, "barrier_eV": {"r²SCAN": 1.77, "HSE06": 1.75, "DD-PBE0": 1.75, "HISS": 1.73}, "barrier's_range_across_methods": {"eV": 0.04, "percent_of_their_mean": 2}, "zero-point_change_eV": 0.01, "rates": {"100 °C": {"prefactor_THz": 7.0, "log10_of_the_rate_per_second": {"r²SCAN": -11.1, "HSE06": -10.7, "DD-PBE0": -10.7, "HISS": -10.6}, "range_in_decades": 0.5}, "250 °C": {"prefactor_THz": 7.9, "log10_of_the_rate_per_second": {"r²SCAN": -4.2, "HSE06": -3.9, "DD-PBE0": -3.9, "HISS": -3.8}, "range_in_decades": 0.3}, "400 °C": {"prefactor_THz": 8.4, "log10_of_the_rate_per_second": {"r²SCAN": -0.3, "HSE06": -0.2, "DD-PBE0": -0.1, "HISS": -0.1}, "range_in_decades": 0.3}}, "notes": ["At the saddle, a run in relaxed HSE06 failed.", "In HISS there is little or no barrier back, so the end wouldn't last."]}], "barriers_of_the_other_hops_that_were_found,_in_r²SCAN_at_the_lower_cutoff_eV": [2.29], "notes": ["While its hops were searched, it settled 0.37 eV under the first search's lowest form, in r²SCAN, and they start from there."]}], "note_on_the_runs": "A run of rough relaxations has up to four, with the time of all and the steps of the longest.", "run_times": ["rough r²SCAN relaxations of a search, in our DFT code, 10 runs (180 atoms): 465 to 1,726 s each on 4 vCPUs (AMD EPYC, Intel Xeon).", "rough r²SCAN bands, with their saddles and descents, in our DFT code, 30 runs (180 atoms): 350 to 6,096 s each on 4 vCPUs (AMD EPYC, AMD EPYC 9755, Intel Xeon).", "r²SCAN saddle search and single point, in our DFT code (180 atoms): 329 s on 8 vCPUs (AMD EPYC).", "single points in HSE06, DD-PBE0, HISS, with the search for lower states, in our DFT code, 2 runs (180 atoms): 42 s each on one H100.", "r²SCAN relaxation and single point, in our DFT code (180 atoms): 463 s on 8 vCPUs (Intel Xeon).", "HSE06 relaxation and single point, in our DFT code (180 atoms): 23 s on one H100.", "the whole cell's rough r²SCAN force constants, by finite differences, in our DFT code, 2 runs (180 atoms): 233 to 239 s each on one H100."]}